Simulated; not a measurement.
{"series": "On HfF₄(100), one Hf atom takes one PMe₃ after another", "what_changes": "their number", "about": "These values are gathered from the members' own records, and the series may have further members that aren't given here. A pair of members is compared in the methods that have both. The methods disagree on it if two put it in opposite orders, each by more than any stated margin, and it's otherwise too close to tell if one is within that margin. Signs are counted likewise. A percentage is null where the mean size is within the margin. Agreement between methods doesn't show that they're right.", "quantities": [{"quantity": "the energy to take up the last ligand, in eV", "methods_and_checks": ["A model of a step in thermal atomic layer etching. Materials and reagents are varied systematically, so this pair needn't be a known or workable etch. Each value is the energy of its equation's right side less the left, so a large positive one is a very unfavourable step. What isn't in square brackets is a gas. Each gas is the one written molecule, though some would condense or form dimers, as those of Al and Ga do strongly. Plane-wave PAW DFT, with no zero-point terms. Learned potentials proposed the structures, r²SCAN+rVV10 converged them, and any other method is a single point on those. RPBE has no dispersion term, so can put a state that dispersion binds, as it does a large adsorbed molecule, far too high. This sort of step hasn't been checked against measurements on surfaces. With two or more ligands on the atom, one search alone can miss a far lower form. "], "members": [{"member": "1", "note": "[surface] + PMe₃ → [Hf with 1 PMe₃]. PMe₃ is trimethylphosphine.", "r²SCAN+rVV10": -1.8, "HSE06-D3(BJ)": -1.81, "rev-vdW-DF2": -1.54, "RPBE": -0.67, "ωB97M-V": -1.73}, {"member": "2", "note": "[Hf with 1 PMe₃] + PMe₃ → [Hf with 2 PMe₃]. PMe₃ is trimethylphosphine. By a learned potential, the surface with 2 PMe₃ on its Hf atom is metastable by about 0.7 eV.", "r²SCAN+rVV10": -0.54, "HSE06-D3(BJ)": -0.28, "rev-vdW-DF2": -0.15, "ωB97M-V": -0.59}]}, {"quantity": "the energy for the atom to leave with its ligands, in eV", "methods_and_checks": ["A model of a step in thermal atomic layer etching. Materials and reagents are varied systematically, so this pair needn't be a known or workable etch. Each value is the energy of its equation's right side less the left, so a large positive one is a very unfavourable step. What isn't in square brackets is a gas. Each gas is the one written molecule, though some would condense or form dimers, as those of Al and Ga do strongly. Plane-wave PAW DFT, with no zero-point terms. Learned potentials proposed the structures, r²SCAN+rVV10 converged them, and any other method is a single point on those. RPBE has no dispersion term, so can put a state that dispersion binds, as it does a large adsorbed molecule, far too high. This sort of step hasn't been checked against measurements on surfaces. With two or more ligands on the atom, one search alone can miss a far lower form. "], "members": [{"member": "1", "note": "[Hf with 1 PMe₃] → [vacancy] + HfF₄(PMe₃).", "r²SCAN+rVV10": 4.45, "HSE06-D3(BJ)": 4.07, "rev-vdW-DF2": 3.38, "RPBE": 0.9, "ωB97M-V": 4.49}, {"member": "2", "note": "[Hf with 2 PMe₃] → [vacancy] + HfF₄(PMe₃)₂. By a learned potential, the surface with 2 PMe₃ on its Hf atom is metastable by about 0.7 eV.", "r²SCAN+rVV10": 4.2, "HSE06-D3(BJ)": 3.59, "rev-vdW-DF2": 2.88, "ωB97M-V": 4.31}]}, {"quantity": "the energy of the whole removal from this site, in eV", "methods_and_checks": ["A model of a step in thermal atomic layer etching. Materials and reagents are varied systematically, so this pair needn't be a known or workable etch. Each value is the energy of its equation's right side less the left, so a large positive one is a very unfavourable step. What isn't in square brackets is a gas. Each gas is the one written molecule, though some would condense or form dimers, as those of Al and Ga do strongly. Plane-wave PAW DFT, with no zero-point terms. Learned potentials proposed the structures, r²SCAN+rVV10 converged them, and any other method is a single point on those. RPBE has no dispersion term, so can put a state that dispersion binds, as it does a large adsorbed molecule, far too high. This sort of step hasn't been checked against measurements on surfaces. With two or more ligands on the atom, one search alone can miss a far lower form. "], "members": [{"member": "1", "note": "[surface] + PMe₃ → [vacancy] + HfF₄(PMe₃).", "r²SCAN+rVV10": 2.65, "HSE06-D3(BJ)": 2.25, "rev-vdW-DF2": 1.84, "RPBE": 0.23, "ωB97M-V": 2.75}, {"member": "2", "note": "[surface] + 2 PMe₃ → [vacancy] + HfF₄(PMe₃)₂.", "r²SCAN+rVV10": 1.87, "HSE06-D3(BJ)": 1.5, "rev-vdW-DF2": 1.19, "RPBE": 0.05, "ωB97M-V": 1.99}], "agreement": {"margin": 0.03, "all methods but RPBE": {"on_each_member's_sign": {"agree": 2, "disagree": 0}, "on_each_pair's_order": {"agree": 1, "disagree": 0}}, "all methods": {"on_each_member's_sign": {"agree": 2, "disagree": 0}, "on_each_pair's_order": {"agree": 1, "disagree": 0}}, "HSE06-D3(BJ) against r²SCAN+rVV10": {"on_each_member's_sign": {"agree": 2, "disagree": 0}, "on_each_pair's_order": {"agree": 1, "disagree": 0}, "mean_difference": -0.385, "mean_absolute_difference_as_percent_of_the_mean_size": 17.0, "mean_absolute_difference_in_changes_between_members_as_percent_of_their_mean_size": 3.8}, "rev-vdW-DF2 against r²SCAN+rVV10": {"on_each_member's_sign": {"agree": 2, "disagree": 0}, "on_each_pair's_order": {"agree": 1, "disagree": 0}, "mean_difference": -0.745, "mean_absolute_difference_as_percent_of_the_mean_size": 33.0, "mean_absolute_difference_in_changes_between_members_as_percent_of_their_mean_size": 16.7}, "ωB97M-V against r²SCAN+rVV10": {"on_each_member's_sign": {"agree": 2, "disagree": 0}, "on_each_pair's_order": {"agree": 1, "disagree": 0}, "mean_difference": 0.11, "mean_absolute_difference_as_percent_of_the_mean_size": 4.9, "mean_absolute_difference_in_changes_between_members_as_percent_of_their_mean_size": 2.6}, "RPBE against r²SCAN+rVV10": {"on_each_member's_sign": {"agree": 2, "disagree": 0}, "on_each_pair's_order": {"agree": 1, "disagree": 0}, "mean_difference": -2.12, "mean_absolute_difference_as_percent_of_the_mean_size": 93.8, "mean_absolute_difference_in_changes_between_members_as_percent_of_their_mean_size": 76.9}}}, {"quantity": "the energy of the whole removal from the bulk crystal, in eV", "methods_and_checks": ["A model of a step in thermal atomic layer etching. Materials and reagents are varied systematically, so this pair needn't be a known or workable etch. Each value is the energy of its equation's right side less the left, so a large positive one is a very unfavourable step. What isn't in square brackets is a gas. Each gas is the one written molecule, though some would condense or form dimers, as those of Al and Ga do strongly. Plane-wave PAW DFT, with no zero-point terms. Learned potentials proposed the structures, r²SCAN+rVV10 converged them, and any other method is a single point on those. RPBE has no dispersion term, so can put a state that dispersion binds, as it does a large adsorbed molecule, far too high. This sort of step hasn't been checked against measurements on surfaces. With two or more ligands on the atom, one search alone can miss a far lower form. "], "members": [{"member": "1", "note": "[Hf's share of the crystal] + PMe₃ → HfF₄(PMe₃).", "r²SCAN+rVV10": 1.73, "HSE06-D3(BJ)": 1.41, "rev-vdW-DF2": 1.13, "RPBE": -0.09, "ωB97M-V": 1.84}, {"member": "2", "note": "[Hf's share of the crystal] + 2 PMe₃ → HfF₄(PMe₃)₂.", "r²SCAN+rVV10": 0.95, "HSE06-D3(BJ)": 0.65, "rev-vdW-DF2": 0.47, "RPBE": -0.27, "ωB97M-V": 1.08}], "agreement": {"margin": 0.03, "all methods but RPBE": {"on_each_member's_sign": {"agree": 2, "disagree": 0}, "on_each_pair's_order": {"agree": 1, "disagree": 0}}, "all methods": {"on_each_member's_sign": {"agree": 0, "disagree": 2}, "on_each_pair's_order": {"agree": 1, "disagree": 0}}, "HSE06-D3(BJ) against r²SCAN+rVV10": {"on_each_member's_sign": {"agree": 2, "disagree": 0}, "on_each_pair's_order": {"agree": 1, "disagree": 0}, "mean_difference": -0.31, "mean_absolute_difference_as_percent_of_the_mean_size": 23.1, "mean_absolute_difference_in_changes_between_members_as_percent_of_their_mean_size": 2.6}, "rev-vdW-DF2 against r²SCAN+rVV10": {"on_each_member's_sign": {"agree": 2, "disagree": 0}, "on_each_pair's_order": {"agree": 1, "disagree": 0}, "mean_difference": -0.54, "mean_absolute_difference_as_percent_of_the_mean_size": 40.3, "mean_absolute_difference_in_changes_between_members_as_percent_of_their_mean_size": 15.4}, "ωB97M-V against r²SCAN+rVV10": {"on_each_member's_sign": {"agree": 2, "disagree": 0}, "on_each_pair's_order": {"agree": 1, "disagree": 0}, "mean_difference": 0.12, "mean_absolute_difference_as_percent_of_the_mean_size": 9.0, "mean_absolute_difference_in_changes_between_members_as_percent_of_their_mean_size": 2.6}, "RPBE against r²SCAN+rVV10": {"on_each_member's_sign": {"agree": 0, "disagree": 2}, "on_each_pair's_order": {"agree": 1, "disagree": 0}, "mean_difference": -1.52, "mean_absolute_difference_as_percent_of_the_mean_size": 113.4, "mean_absolute_difference_in_changes_between_members_as_percent_of_their_mean_size": 76.9}}}]}